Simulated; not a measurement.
{"material": "P-3m1 SrMg₂N₂(10-11) on P4₁2₁2 SiO₂(001)", "family": "junctions of semiconductors and insulators", "design": {"substrate": "SiO2 P4_12_12", "film": "SrMg2N2", "fit": 1}, "method": "One abrupt interface between two stoichiometric slabs in vacuum, at 0 K, with the film strained to the substrate. Indices are on the axes of each space group's standard setting. Each crystal was relaxed beforehand in r²SCAN+rVV10 in VASP. The learned potential PET-MAD ranked its faces and endings, and with D3 chose the arrangement, and but for magnetic metals and some other magnets set the film's thinning and inner displacements and each slab's far face, which DFT holds as they are. r²SCAN+rVV10 in our DFT code (PAW, 480 eV, dipole correction) relaxed up to 6 Å on each side of the interface, and the same atoms of each slab alone, for up to three pairs of endings. The values are those of the pair with the highest work of separation less the cost of its two cuts, which is the potential's less what the bare slabs gain in DFT. That pair's bare substrate is then looked up in a table, made once beforehand, of the slabs that this library's calculations relaxed for the same cut of that face. The lowest in the same cell and on the same k-mesh is taken, unless one on another mesh, or in a smaller cell that tiles this one, is clearly lower. Any with more paired anions is passed over. The table's slab is run as it stands, in this cell and on this k-mesh, and here it's 0.45 J/m² lower than the search's own. So the work of separation, the substrate's bare levels and the dipole are that slab's. The bare film is the search's own, and may not be its lowest. The field that carries the joined cell's band edges to the interface is still fitted with the search's own slab. Band edges are those of the unstrained bulk crystals in HSE06, plus any spin–orbit shift, lined up by the atoms' potentials in each slab's middle, and followed to the interface along any field there. The spin–orbit shifts of SrMg₂N₂ are from r²SCAN in VASP.", "check_against_measurements": {"summary": "The valence offsets were compared with published measurements on 103 pairs, whatever face was measured, and the conduction offsets on 40, many of them derived from measured gaps. They were 0.91 and 0.93 eV off (root mean square). Half of the valence offsets were within 0.38 eV, but 19 missed by over 1 eV, and the worst by 3.9 eV. Sorted afterwards, those with a face that is said to be made neutral by a partly filled plane, or with a warning of a field, did no better than predicting no change, and those with a gap of over 6 eV were about 1.2 eV off. The work and the dipole are unchecked. About a fifth of the library was added after this comparison: most of its magnets, ordered alloys and semimetals, every crystal of over 24 atoms, and those with Pr, Nd or a noble gas.", "properties": {"valence offset": {"bar": "missed, with a mean error in a change of 0.92 eV, against a bar of 0.35 and 1.76 for predicting no change", "least_change_taken_as_resolved": "0.95 eV"}, "conduction offset": {"bar": "missed, with a mean error in a change of 0.70 eV, against a bar of 0.35 and 1.42 for predicting no change", "least_change_taken_as_resolved": "0.95 eV"}}}, "warnings": ["Nothing tests how far the two crystals would react in time, or whether this interface could be grown. Other faces, endings or oxygen contents can give very different values."], "caution": "Some of these results are doubtful; see the notes after them.", "substrate": {"formula": "SiO2", "space_group": "P4_12_12", "lattice_lengths_A": [4.954, 4.954, 6.855], "face": "(001)", "cells_in_the_ending": 1, "outer_planes_before_relaxing": "O, Si at 0.4 Å, O at 0.9 Å, O at 1.7 Å", "on_the_relaxed_bare_face": "each element's outermost atom lies at a depth of 0.0 Å for O and 1.5 Å for Si", "hse06_gap_eV": 7.56, "r2scan_rvv10_gap_without_spin_orbit_coupling_eV": 6.27, "spin_orbit_coupling_included": false, "bare_ionisation_energy_eV": 10.74, "bare_electron_affinity_eV": 3.18}, "film": {"formula": "SrMg2N2", "space_group": "P-3m1", "lattice_lengths_A": [3.603, 3.603, 6.334], "face": "(10-11)", "cells_in_the_ending": 1, "outer_planes_before_relaxing": "Mg, SrN₂ at 0.8 Å, Mg at 1.7 Å, Mg at 2.8 Å", "on_the_relaxed_bare_face": "each element's outermost atom lies at a depth of 0.0 Å for Mg, 0.5 Å for Sr and 0.5 Å for N", "note": "The lattice lengths are the unstrained crystal's, and the bare levels the strained film's.", "hse06_gap_eV": 2.95, "r2scan_rvv10_gap_without_spin_orbit_coupling_eV": 2.42, "spin_orbit_coupling_included": true, "bare_ionisation_energy_eV": 3.32, "bare_electron_affinity_eV": 0.38}, "fit": "4 cells of SrMg₂N₂(10-11) on 4 of SiO₂(001), with [1-210] along [110], in 98.2 Å² and 272 atoms; the film is strained by −0.8% and −2.8% in the plane and +1.4% along its normal", "values": {"valence_offset_eV": 3.66, "conduction_offset_eV": -0.95, "work_of_separation_J_per_m2": 1.83, "shortest_distance_across_A": 1.69, "interface_dipole_eV": -3.76, "alignment": "straddling (type I), with the lower conduction edge in SrMg₂N₂ and the higher valence edge in SrMg₂N₂"}, "standard_errors": {}, "definitions": {"valence_offset_eV": "The film's valence edge less the substrate's.", "conduction_offset_eV": "The film's conduction edge less the substrate's.", "work_of_separation_J_per_m2": "The energy to part the interface into two relaxed slabs, with the film still strained.", "shortest_distance_across_A": "The shortest distance between an atom of the substrate and one of the film.", "interface_dipole_eV": "How far joining raises the film's levels against the substrate's, from where a common vacuum level puts them."}, "search": ["the learned potential PET-MAD, with D3's dispersion, relaxed 32 placings of 2 pairs of endings, and has a work of separation of 2.52 J/m² for this one, against its own bare slabs", "SiO₂ ends, before relaxing and in one cell of its face, in O, Si at 0.4 Å, O at 0.9 Å, O at 1.7 Å", "SrMg₂N₂ ends, before relaxing and in one cell of its face, in Mg, SrN₂ at 0.8 Å, Mg at 1.7 Å, Mg at 2.8 Å"], "other_endings": ["with SiO₂ ending in O, Si at 1.3 Å, O at 1.7 Å, O at 2.5 Å, the search's own cells rank 1.62 J/m² behind in the same DFT, and that pair was taken no further"], "bonding": "shortest distance across 1.69 Å (N–Si, the film's atom first); contacts within 1.17 times their covalent radii and 0.7 Å of both atoms' shortest: N–Si 4.1 per nm² at 1.69–1.74 Å, Mg–O 9.2 per nm² at 1.94–2.29 Å, Sr–O 7.1 per nm² at 2.27–2.91 Å", "structure": {"cell_A": [[4.954, 4.954, 0.0], [-9.907, 9.907, 0.0], [0.0, 0.0, 50.4]], "symbols": "O Si O O Si O O Si O O Si O O Si O O Si O O Si O O Si O O Si O O Si O O Si O O Si O O Si O O Si O O Si O O Si O O Si O O Si O O Si O O Si O O Si O O Si O O Si O O Si O O Si O O Si O O Si O O Si O O Si O O Si O O Si O O Si O O Si O O Si O O Si O O Si O O Si O O Si O O Si O O Si O O Si O O Si O O Si O O Si O Mg N Sr N Mg Mg N Sr N Mg Mg N Sr N Mg Mg N Sr N Mg Mg N Sr N Mg Mg N Sr N Mg Mg N Sr N Mg Mg N Sr N Mg Mg N Sr N Mg Mg N Sr N Mg Mg N Sr N Mg Mg N Sr N Mg Mg N Sr N Mg Mg N Sr N Mg Mg N Sr N Mg Mg N Sr N Mg Mg N Sr N Mg Mg N Sr N Mg Mg N Sr N Mg Mg N Sr N Mg Mg N Sr N Mg Mg N Sr N Mg Mg N Sr N Mg Mg N Sr N Mg Mg N Sr N Mg Mg N Sr N Mg Mg N Sr N Mg Mg N Sr N Mg", "substrate_atoms": 132, "positions_from_the_learned_potential_A": [[-0.79, 6.26, 6.67], [-4.48, 5.9, 7.42], [-3.85, 9.39, 7.59], [-3.61, 6.87, 8.35], [-3.42, 8.41, 8.8], [-1.89, 8.62, 9.24], [-4.37, 8.73, 10.08], [-0.95, 8.94, 10.52], [-1.16, 5.53, 10.96], [-1.3, 8.0, 11.78], [-1.51, 6.47, 12.23], [-3.05, 6.26, 12.68], [-0.57, 6.13, 13.49], [-3.99, 5.92, 13.94], [-3.78, 9.34, 14.39], [-3.65, 6.86, 15.2], [-3.44, 8.39, 15.65], [-1.91, 8.6, 16.1], [-4.38, 8.73, 16.92], [-0.96, 8.94, 17.37], [-1.17, 5.52, 17.82], [-1.3, 8.0, 18.63], [-1.51, 6.47, 19.08], [-3.05, 6.07, 19.47], [-0.59, 5.94, 20.27], [-3.98, 5.83, 20.75], [-3.71, 9.59, 21.54], [-3.5, 6.95, 21.8], [-3.81, 8.32, 22.51], [-2.88, 8.45, 23.79], [-5.27, 8.23, 23.23], [-1.61, 9.15, 24.5], [-1.8, 5.55, 23.85], [-5.74, 6.26, 6.67], [-4.48, 10.85, 7.42], [-8.8, 9.39, 7.59], [-3.61, 11.82, 8.35], [-8.38, 8.41, 8.8], [-6.84, 8.62, 9.24], [-4.37, 13.68, 10.08], [-5.91, 8.94, 10.52], [-1.16, 10.48, 10.96], [-6.26, 8.0, 11.78], [-1.51, 11.42, 12.23], [-3.05, 11.21, 12.68], [-5.52, 6.13, 13.49], [-3.99, 10.87, 13.94], [-8.73, 9.34, 14.39], [-3.65, 11.82, 15.2], [-3.44, 13.35, 15.65], [-6.86, 8.6, 16.1], [-4.38, 13.69, 16.92], [-5.92, 8.94, 17.37], [-1.17, 10.48, 17.82], [-6.26, 8.0, 18.63], [-1.51, 11.42, 19.08], [-3.03, 11.27, 19.62], [-5.51, 6.09, 20.33], [-3.95, 11.07, 20.93], [-8.83, 9.47, 21.23], [-3.38, 12.13, 22.13], [-8.54, 8.74, 22.6], [-7.38, 9.42, 23.52], [-4.78, 13.63, 23.7], [-5.8, 9.57, 24.1], [-1.55, 10.67, 23.96], [-5.74, 11.22, 6.67], [0.48, 0.94, 7.42], [1.1, 4.43, 7.59], [1.34, 1.92, 8.35], [1.53, 3.46, 8.8], [3.06, 3.67, 9.24], [0.59, 3.77, 10.08], [-5.91, 13.9, 10.52], [-6.12, 10.48, 10.96], [-6.26, 12.95, 11.78], [-6.47, 11.42, 12.23], [-8.0, 11.21, 12.68], [-5.52, 11.08, 13.49], [0.96, 0.96, 13.94], [1.17, 4.38, 14.39], [1.3, 1.91, 15.2], [1.51, 3.44, 15.65], [3.05, 3.65, 16.1], [0.57, 3.78, 16.92], [3.99, 3.99, 17.37], [-6.13, 10.48, 17.82], [-6.26, 12.95, 18.63], [-6.47, 11.42, 19.08], [-8.0, 11.23, 19.51], [-5.47, 11.21, 20.39], [0.96, 1.11, 20.78], [1.41, 4.4, 21.3], [1.47, 1.97, 22.05], [1.38, 3.47, 22.61], [2.51, 3.73, 23.77], [0.01, 3.67, 23.46], [3.88, 4.66, 24.26], [-5.17, 10.94, 23.65], [-0.79, 1.31, 6.67], [0.48, 5.9, 7.42], [-3.85, 4.43, 7.59], [1.34, 6.87, 8.35], [-3.42, 3.46, 8.8], [-1.89, 3.67, 9.24], [0.59, 8.73, 10.08], [-0.95, 3.99, 10.52], [3.79, 5.53, 10.96], [-1.3, 3.05, 11.78], [-1.51, 1.51, 12.23], [1.91, 6.26, 12.68], [-0.57, 1.17, 13.49], [0.96, 5.92, 13.94], [-3.78, 4.38, 14.39], [1.3, 6.86, 15.2], [-3.44, 3.44, 15.65], [-1.91, 3.65, 16.1], [0.57, 8.73, 16.92], [-0.96, 3.99, 17.37], [3.78, 5.52, 17.82], [-1.3, 3.05, 18.63], [-1.51, 1.51, 19.08], [1.91, 6.28, 19.58], [-0.57, 1.32, 20.37], [0.93, 5.85, 20.77], [-3.94, 4.39, 21.5], [0.87, 6.78, 22.07], [0.88, 8.26, 22.66], [-2.77, 3.19, 23.63], [-0.27, 8.45, 23.79], [-1.47, 4.05, 24.14], [3.72, 6.04, 23.55], [2.62, 6.63, 43.73], [2.06, 4.71, 43.19], [-5.06, 14.32, 43.28], [1.24, 8.0, 42.8], [0.67, 6.1, 42.09], [2.41, 4.36, 41.1], [4.31, 4.94, 40.37], [0.77, 8.48, 40.2], [0.99, 5.78, 40.03], [2.91, 6.34, 39.37], [4.59, 4.66, 38.23], [-5.87, 12.64, 37.52], [0.52, 6.25, 37.38], [3.2, 6.06, 37.25], [2.64, 4.14, 36.53], [-5.58, 12.36, 35.4], [0.05, 6.72, 34.68], [2.73, 6.53, 34.55], [2.93, 3.85, 34.41], [-5.06, 14.31, 33.69], [0.34, 6.44, 32.56], [2.26, 6.99, 31.84], [2.46, 4.32, 31.71], [-4.78, 14.03, 31.57], [0.86, 8.39, 30.86], [2.57, 6.74, 29.73], [2.05, 4.8, 29.12], [-5.22, 14.46, 28.93], [1.2, 8.16, 28.72], [0.64, 6.25, 28.04], [2.34, 4.52, 27.07], [4.08, 4.83, 25.98], [0.89, 8.85, 26.03], [1.04, 5.84, 26.08], [2.51, 6.64, 24.98], [-6.05, 7.86, 43.73], [-1.65, 10.9, 43.19], [-3.82, 5.65, 43.28], [-7.43, 9.24, 42.8], [-3.05, 12.3, 42.09], [-1.31, 10.56, 41.1], [-4.36, 6.18, 40.37], [-7.9, 9.72, 40.2], [-2.72, 11.97, 40.03], [-5.76, 7.58, 39.37], [-4.07, 5.9, 38.23], [0.33, 8.93, 37.52], [-3.19, 12.45, 37.38], [-5.47, 7.3, 37.25], [-1.07, 10.33, 36.53], [0.61, 8.64, 35.4], [-3.66, 12.92, 34.68], [-5.94, 7.76, 34.55], [-0.79, 10.04, 34.41], [-3.82, 5.65, 33.69], [-3.38, 12.63, 32.56], [-6.41, 8.23, 31.84], [-1.26, 10.51, 31.71], [-3.54, 5.36, 31.57], [-7.81, 9.63, 30.86], [-6.16, 7.92, 29.71], [-1.77, 10.96, 29.06], [-4.0, 5.92, 28.83], [-7.59, 9.3, 28.77], [-3.24, 12.37, 28.04], [-1.56, 10.77, 26.96], [-4.4, 6.33, 26.4], [-8.18, 9.64, 25.91], [-2.99, 12.04, 26.04], [-5.63, 7.13, 24.99], [0.14, 4.15, 43.73], [-0.41, 2.23, 43.19], [-7.54, 11.84, 43.28], [-1.23, 5.53, 42.8], [-1.81, 3.63, 42.09], [-0.07, 1.89, 41.1], [1.83, 2.46, 40.37], [-1.71, 6.01, 40.2], [-1.48, 3.3, 40.03], [0.44, 3.86, 39.37], [2.12, 2.18, 38.23], [-8.34, 10.17, 37.52], [-1.95, 3.78, 37.38], [0.72, 3.58, 37.25], [0.17, 1.66, 36.53], [-8.06, 9.88, 35.4], [-2.42, 4.25, 34.68], [0.25, 4.05, 34.55], [0.45, 1.37, 34.41], [-7.54, 11.84, 33.69], [-2.14, 3.96, 32.56], [-0.22, 4.52, 31.84], [-0.02, 1.84, 31.71], [-7.25, 11.55, 31.57], [-1.62, 5.92, 30.86], [0.11, 4.25, 29.73], [-0.52, 2.31, 28.96], [-7.75, 11.98, 28.88], [-1.27, 5.66, 28.76], [-1.81, 3.78, 28.05], [-0.23, 1.98, 26.82], [1.73, 2.46, 26.47], [-1.59, 6.31, 25.96], [-1.38, 3.47, 25.8], [0.83, 3.9, 25.3], [-3.57, 10.34, 43.73], [-4.13, 8.42, 43.19], [-1.35, 8.13, 43.28], [-4.95, 11.72, 42.8], [-5.53, 9.82, 42.09], [-3.78, 8.08, 41.1], [-1.88, 8.66, 40.37], [-5.42, 12.2, 40.2], [-5.2, 9.5, 40.03], [-3.28, 10.05, 39.37], [-1.6, 8.37, 38.23], [-2.15, 6.45, 37.52], [-5.67, 9.97, 37.38], [-3.0, 9.77, 37.25], [-3.55, 7.85, 36.53], [-1.87, 6.17, 35.4], [-6.14, 10.44, 34.68], [-3.46, 10.24, 34.55], [-3.27, 7.57, 34.41], [-1.34, 8.12, 33.69], [-5.85, 10.15, 32.56], [-3.93, 10.71, 31.84], [-3.73, 8.04, 31.71], [-1.06, 7.84, 31.57], [-5.33, 12.11, 30.86], [-3.69, 10.4, 29.71], [-4.24, 8.55, 28.92], [-1.5, 8.33, 28.85], [-5.12, 11.77, 28.74], [-5.71, 9.83, 28.02], [-3.91, 8.35, 26.7], [-1.71, 8.83, 26.17], [-5.66, 12.07, 25.92], [-5.62, 9.31, 25.76], [-3.35, 11.35, 24.17]], "relaxed_positions_A": [[-0.79, 6.26, 6.67], [-4.48, 5.9, 7.42], [-3.85, 9.39, 7.59], [-3.61, 6.87, 8.35], [-3.42, 8.41, 8.8], [-1.89, 8.62, 9.24], [-4.37, 8.73, 10.08], [-0.95, 8.94, 10.52], [-1.16, 5.53, 10.96], [-1.3, 8.0, 11.78], [-1.51, 6.47, 12.23], [-3.05, 6.26, 12.68], [-0.57, 6.13, 13.49], [-3.99, 5.92, 13.94], [-3.78, 9.34, 14.39], [-3.65, 6.86, 15.2], [-3.44, 8.39, 15.65], [-1.91, 8.6, 16.1], [-4.38, 8.73, 16.92], [-0.96, 8.94, 17.37], [-1.17, 5.52, 17.82], [-1.3, 8.0, 18.63], [-1.51, 6.47, 19.08], [-3.04, 6.07, 19.47], [-0.58, 5.96, 20.28], [-3.98, 5.84, 20.77], [-3.7, 9.55, 21.46], [-3.49, 6.94, 21.81], [-3.83, 8.32, 22.49], [-2.93, 8.52, 23.79], [-5.31, 8.23, 23.18], [-1.61, 9.16, 24.47], [-1.74, 5.57, 23.81], [-5.74, 6.26, 6.67], [-4.48, 10.85, 7.42], [-8.8, 9.39, 7.59], [-3.61, 11.82, 8.35], [-8.38, 8.41, 8.8], [-6.84, 8.62, 9.24], [-4.37, 13.68, 10.08], [-5.91, 8.94, 10.52], [-1.16, 10.48, 10.96], [-6.26, 8.0, 11.78], [-1.51, 11.42, 12.23], [-3.05, 11.21, 12.68], [-5.52, 6.13, 13.49], [-3.99, 10.87, 13.94], [-8.73, 9.34, 14.39], [-3.65, 11.82, 15.2], [-3.44, 13.35, 15.65], [-6.86, 8.6, 16.1], [-4.38, 13.69, 16.92], [-5.92, 8.94, 17.37], [-1.17, 10.48, 17.82], [-6.26, 8.0, 18.63], [-1.51, 11.42, 19.08], [-3.04, 11.26, 19.59], [-5.51, 6.1, 20.32], [-3.95, 11.05, 20.91], [-8.8, 9.44, 21.19], [-3.38, 12.1, 22.1], [-8.54, 8.71, 22.57], [-7.4, 9.42, 23.48], [-4.8, 13.64, 23.64], [-5.81, 9.58, 24.05], [-1.53, 10.66, 23.92], [-5.74, 11.22, 6.67], [0.48, 0.94, 7.42], [1.1, 4.43, 7.59], [1.34, 1.92, 8.35], [1.53, 3.46, 8.8], [3.06, 3.67, 9.24], [0.59, 3.77, 10.08], [-5.91, 13.9, 10.52], [-6.12, 10.48, 10.96], [-6.26, 12.95, 11.78], [-6.47, 11.42, 12.23], [-8.0, 11.21, 12.68], [-5.52, 11.08, 13.49], [0.96, 0.96, 13.94], [1.17, 4.38, 14.39], [1.3, 1.91, 15.2], [1.51, 3.44, 15.65], [3.05, 3.65, 16.1], [0.57, 3.78, 16.92], [3.99, 3.99, 17.37], [-6.13, 10.48, 17.82], [-6.26, 12.95, 18.63], [-6.47, 11.42, 19.08], [-8.0, 11.22, 19.49], [-5.48, 11.2, 20.38], [0.97, 1.08, 20.77], [1.38, 4.38, 21.27], [1.47, 1.95, 22.03], [1.38, 3.45, 22.59], [2.51, 3.73, 23.73], [0.0, 3.64, 23.43], [3.87, 4.69, 24.2], [-5.17, 10.93, 23.56], [-0.79, 1.31, 6.67], [0.48, 5.9, 7.42], [-3.85, 4.43, 7.59], [1.34, 6.87, 8.35], [-3.42, 3.46, 8.8], [-1.89, 3.67, 9.24], [0.59, 8.73, 10.08], [-0.95, 3.99, 10.52], [3.79, 5.53, 10.96], [-1.3, 3.05, 11.78], [-1.51, 1.51, 12.23], [1.91, 6.26, 12.68], [-0.57, 1.17, 13.49], [0.96, 5.92, 13.94], [-3.78, 4.38, 14.39], [1.3, 6.86, 15.2], [-3.44, 3.44, 15.65], [-1.91, 3.65, 16.1], [0.57, 8.73, 16.92], [-0.96, 3.99, 17.37], [3.78, 5.52, 17.82], [-1.3, 3.05, 18.63], [-1.51, 1.51, 19.08], [1.91, 6.27, 19.55], [-0.56, 1.3, 20.36], [0.94, 5.85, 20.77], [-3.94, 4.39, 21.48], [0.95, 6.8, 22.05], [0.88, 8.26, 22.66], [-2.8, 3.24, 23.66], [-0.32, 8.41, 23.74], [-1.46, 4.07, 24.13], [3.67, 6.06, 23.47], [2.62, 6.64, 43.73], [2.07, 4.72, 43.19], [-5.06, 14.33, 43.28], [1.25, 8.02, 42.8], [0.67, 6.12, 42.09], [2.41, 4.38, 41.1], [4.31, 4.95, 40.37], [0.77, 8.5, 40.2], [1.0, 5.79, 40.03], [2.92, 6.35, 39.37], [4.6, 4.67, 38.23], [-5.86, 12.66, 37.52], [0.53, 6.27, 37.38], [3.2, 6.07, 37.25], [2.65, 4.15, 36.53], [-5.58, 12.37, 35.4], [0.06, 6.74, 34.68], [2.73, 6.54, 34.55], [2.93, 3.86, 34.41], [-5.06, 14.33, 33.69], [0.34, 6.45, 32.56], [2.26, 7.01, 31.84], [2.46, 4.33, 31.71], [-4.77, 14.04, 31.57], [0.86, 8.41, 30.86], [2.58, 6.75, 29.73], [2.06, 4.82, 29.11], [-5.21, 14.47, 28.95], [1.19, 8.18, 28.71], [0.64, 6.26, 28.04], [2.35, 4.55, 27.07], [4.07, 4.89, 25.91], [0.89, 8.83, 26.03], [1.04, 5.87, 26.07], [2.55, 6.64, 25.0], [-6.05, 7.88, 43.73], [-1.65, 10.91, 43.19], [-3.82, 5.66, 43.28], [-7.42, 9.26, 42.8], [-3.05, 12.31, 42.09], [-1.3, 10.57, 41.1], [-4.36, 6.19, 40.37], [-7.9, 9.74, 40.2], [-2.72, 11.99, 40.03], [-5.75, 7.59, 39.37], [-4.07, 5.91, 38.23], [0.33, 8.94, 37.52], [-3.19, 12.46, 37.38], [-5.47, 7.31, 37.25], [-1.07, 10.34, 36.53], [0.61, 8.66, 35.4], [-3.66, 12.93, 34.68], [-5.94, 7.78, 34.55], [-0.79, 10.06, 34.41], [-3.82, 5.66, 33.69], [-3.38, 12.64, 32.56], [-6.41, 8.25, 31.84], [-1.25, 10.53, 31.71], [-3.54, 5.37, 31.57], [-7.8, 9.65, 30.86], [-6.16, 7.93, 29.7], [-1.77, 10.96, 29.05], [-3.99, 5.93, 28.82], [-7.59, 9.31, 28.74], [-3.24, 12.37, 28.02], [-1.55, 10.76, 26.96], [-4.41, 6.33, 26.38], [-8.18, 9.64, 25.9], [-2.96, 12.05, 26.0], [-5.69, 7.15, 25.0], [0.15, 4.16, 43.73], [-0.41, 2.24, 43.19], [-7.54, 11.85, 43.28], [-1.23, 5.54, 42.8], [-1.81, 3.64, 42.09], [-0.06, 1.9, 41.1], [1.84, 2.48, 40.37], [-1.7, 6.02, 40.2], [-1.48, 3.32, 40.03], [0.44, 3.87, 39.37], [2.12, 2.19, 38.23], [-8.34, 10.18, 37.52], [-1.95, 3.79, 37.38], [0.72, 3.59, 37.25], [0.17, 1.67, 36.53], [-8.06, 9.9, 35.4], [-2.42, 4.26, 34.68], [0.26, 4.06, 34.55], [0.45, 1.39, 34.41], [-7.53, 11.85, 33.69], [-2.14, 3.97, 32.56], [-0.21, 4.53, 31.84], [-0.02, 1.86, 31.71], [-7.25, 11.57, 31.57], [-1.61, 5.93, 30.86], [0.12, 4.27, 29.73], [-0.51, 2.33, 28.95], [-7.74, 12.0, 28.87], [-1.27, 5.68, 28.75], [-1.82, 3.8, 28.06], [-0.2, 2.02, 26.83], [1.76, 2.5, 26.45], [-1.6, 6.31, 25.95], [-1.35, 3.5, 25.77], [0.83, 3.93, 25.29], [-3.57, 10.35, 43.73], [-4.13, 8.44, 43.19], [-1.34, 8.14, 43.28], [-4.95, 11.73, 42.8], [-5.52, 9.83, 42.09], [-3.78, 8.09, 41.1], [-1.88, 8.67, 40.37], [-5.42, 12.21, 40.2], [-5.2, 9.51, 40.03], [-3.28, 10.07, 39.37], [-1.59, 8.39, 38.23], [-2.15, 6.47, 37.52], [-5.67, 9.98, 37.38], [-2.99, 9.79, 37.25], [-3.55, 7.86, 36.53], [-1.87, 6.18, 35.4], [-6.13, 10.45, 34.68], [-3.46, 10.25, 34.55], [-3.26, 7.58, 34.41], [-1.34, 8.14, 33.69], [-5.85, 10.17, 32.56], [-3.93, 10.72, 31.84], [-3.73, 8.05, 31.71], [-1.06, 7.85, 31.57], [-5.33, 12.12, 30.86], [-3.69, 10.42, 29.7], [-4.24, 8.57, 28.9], [-1.5, 8.33, 28.86], [-5.12, 11.8, 28.72], [-5.71, 9.86, 28.02], [-3.92, 8.35, 26.68], [-1.72, 8.84, 26.14], [-5.68, 12.09, 25.86], [-5.61, 9.33, 25.71], [-3.34, 11.28, 24.18]], "largest_force_eV_per_A": 0.062}, "notes_on_the_results": {"warnings": ["Alone, the slab of SiO₂ has states deep in its gap, as a face that isn't fully reconstructed does. Its bare levels, the dipole and the work may therefore be far from a real surface's, and so may the line-up where the crystals hardly bond.", "The joined cell has rearranged, moving an atom of O in SiO₂ by 1.5 Å and an atom of Mg in SrMg₂N₂ by 1.5 Å, and another search could end elsewhere.", "The crystals have begun to react or mix, and the values include that. These atoms have lost at least half of their shortest bonds to their own crystal, and are bonded to the other: 1 Mg of SrMg₂N₂ (from N to O).", "Alone, the slab of SiO₂ has rearranged, moving an atom of O by 2.7 Å. Its bare levels are that slab's, and the work is measured against it.", "The method joins the film to the table's slab again only where under 0.5 J/m² of work is left, so this joined cell is the search's own, and may not be the lowest. A lower one would have a higher work, and could have another line-up and dipole.", "The comparison with measurements had each search's own bare slabs and joined cell, so it doesn't test a work that is found this way."]}, "run_times": ["structure search with the learned potential PET-MAD and D3 (272 atoms): 857 s on 16 vCPUs (AMD EPYC).", "r²SCAN+rVV10 potentials and edges of a bulk crystal in our DFT code, 2 runs (5 to 12 atoms): 4 to 6 s each on 16 vCPUs (AMD EPYC).", "HSE06 band edges of a bulk crystal in our DFT code, 2 runs (5 to 12 atoms): 8 to 9 s each on 16 vCPUs (AMD EPYC, Intel Xeon).", "r²SCAN+rVV10 relaxation of a slab in our DFT code, 5 runs (132 to 272 atoms): 103 to 853 s each on 16 vCPUs (AMD EPYC).", "r²SCAN+rVV10 single point of a slab in our DFT code, 5 runs (132 to 272 atoms): 54 to 716 s each on 16 vCPUs (AMD EPYC, Intel Xeon).", "r²SCAN+rVV10 single point of the table's slab in our DFT code (132 atoms): 67 s on 16 vCPUs (AMD EPYC).", "HSE06 band edges of SiO₂, at listed points and over the zone, in our DFT code (12 atoms): 13 s on 16 vCPUs (AMD EPYC).", "HSE06 band edges of SrMg₂N₂, at listed points and over the zone, in our DFT code (5 atoms): 11 s on 16 vCPUs (AMD EPYC)."]}